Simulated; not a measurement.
{"title": "Ordered monolayers of R–C≡CH (R = octadecyl) on bare Cu(100)", "method": "Plane-wave PAW DFT in VASP 6.6.1, at 0 K with no vibrations. rev-vdW-DF2 relaxed the structures, and r²SCAN+rVV10, optB88-vdW and BEEF-vdW are single points on those. The three vdW-DFs use VASP's recommended PAW datasets at 500 eV, and r²SCAN+rVV10 harder ones at 600 eV. The single points have real-space projectors, a dipole correction and on a metal a finer mesh of k-points than the relaxations. Smearing is Gaussian, of 0.15 eV on a metal and otherwise 0.03, and energies are extrapolated to none. At each density, rigid molecules with extended chains were packed from random starts, the learned potential PET-MAD-S with D3 relaxed and varied the best of those, and DFT relaxed the lowest few. The free molecule is the lowest of up to four conformers, with its chain extended.", "known_errors": "This kind of calculation missed our marks against measured monolayers, each of which was compared at its measured density, or else at the one with the lowest energy per molecule. For 33 layers the change of work function was off by 0.5 to 0.6 eV (69 to 87%, by the functional), mostly too negative, which is about as poor as guessing one value. Only 8 of those were measured from a clean face, and there rev-vdW-DF2 was off by 0.4 eV (56%). The tilts of 22 were off by 23° (109%), mostly too large. The thicknesses of 13 were off by 18%, and the densities of 18 by 19%, both mostly too small. The energies are unchecked. A second, harder search of 55 random layers found a packing over 0.1 eV lower for 3 of them, by up to 0.3 eV (16%). It moved their changes of work function, which depend strongly on the packing, by about 0.14 eV (12%) on average, and by up to 1.6 eV. Finer k-points moved 16 layers' energies by at most 0.02 eV (0.3% on average). The layer is a perfect crystal with at most three molecules in its cell, on a flat face. So small a cell can space the heads unevenly, which overstates a layer's crowding. A real layer has disordered chains, domains and pinholes, and may rebuild the face, as thiolates do on Cu, Ag and Au by binding adatoms. The search started from the stated form of the head, with acidic protons free to move, so another form may be lower. No barrier to forming the layer, or to its falling apart, was calculated. The energies leave out the entropy that a gas loses on binding, and any solvent, so they don't by themselves say which density forms. ", "face": {"name": "bare Cu(100)", "made": "The slab was cut from the bulk crystal, with 4 atomic layers. The lowest 2 are held at the bulk's places. It keeps the lattice constants of r²SCAN+rVV10, and was relaxed again in each layer's own cell."}, "molecule": {"formula": "C₂₀H₃₈", "smiles": "C#CCCCCCCCCCCCCCCCCCC", "R": "octadecyl"}, "equation": "R–C≡CH → RCC* + ½ H₂", "notation": "* marks what is on the face, and a negative energy is downhill from the clean face and the gas. A tilt is from the face's normal, and the thickness runs from the clean face's highest atom to each molecule's highest, both other than H, and is averaged over the cell's molecules. The change of work function is that of the vacuum level over the face, against that under the slab.", "layers": [{"molecules_per_nm²": 5.26, "area_per_molecule_Å²": 19.0, "molecules_in_the_cell": 2, "k_points": "6×9", "energy_of_the_equation_per_molecule_eV": {"rev-vdW-DF2": -2.48, "r²SCAN+rVV10": -2.81, "optB88-vdW": -3.03, "BEEF-vdW": -1.53}, "energy_per_area_in_rev-vdW-DF2_eV_per_nm²": -13.0, "change_of_work_function_eV": {"rev-vdW-DF2": -2.03, "r²SCAN+rVV10": -2.07, "optB88-vdW": -1.93, "BEEF-vdW": -1.9}, "work_function_of_the_clean_slab_eV": {"rev-vdW-DF2": 4.83, "r²SCAN+rVV10": 4.66, "optB88-vdW": 4.83, "BEEF-vdW": 4.74}, "tilt_of_each_tail_degrees": [27, 27], "thickness_Å": 22.3, "gauche_bonds_within_the_cell's_tails": 0, "each_molecule's_bonds_to_the_face_Å": ["C–Cu 1.96, C–Cu 2.08, C–Cu 2.12, C–Cu 2.16, C–Cu 2.17", "C–Cu 1.96, C–Cu 2.04, C–Cu 2.13, C–Cu 2.16, C–Cu 2.17, C–Cu 2.27"], "packings_relaxed_with_the_potential": 78, "DFT's_other_packings_above_it_eV_per_molecule": [0.0, 0.11]}, {"molecules_per_nm²": 4.51, "area_per_molecule_Å²": 22.2, "molecules_in_the_cell": 2, "k_points": "5×7", "energy_of_the_equation_per_molecule_eV": {"rev-vdW-DF2": -2.48, "r²SCAN+rVV10": -2.83, "optB88-vdW": -3.02, "BEEF-vdW": -1.65}, "energy_per_area_in_rev-vdW-DF2_eV_per_nm²": -11.2, "change_of_work_function_eV": {"rev-vdW-DF2": -1.75, "r²SCAN+rVV10": -1.8, "optB88-vdW": -1.66, "BEEF-vdW": -1.63}, "work_function_of_the_clean_slab_eV": {"rev-vdW-DF2": 4.81, "r²SCAN+rVV10": 4.65, "optB88-vdW": 4.83, "BEEF-vdW": 4.73}, "tilt_of_each_tail_degrees": [39, 39], "thickness_Å": 19.8, "gauche_bonds_within_the_cell's_tails": 0, "each_molecule's_bonds_to_the_face_Å": ["C–Cu 1.97, C–Cu 2.08, C–Cu 2.12, C–Cu 2.17, C–Cu 2.24, C–Cu 2.46", "C–Cu 1.99, C–Cu 2.05, C–Cu 2.13, C–Cu 2.21, C–Cu 2.24, C–Cu 2.25"], "packings_relaxed_with_the_potential": 80, "DFT's_other_packings_above_it_eV_per_molecule": [0.03, 0.07]}, {"molecules_per_nm²": 3.94, "area_per_molecule_Å²": 25.4, "molecules_in_the_cell": 1, "k_points": "8×9", "energy_of_the_equation_per_molecule_eV": {"rev-vdW-DF2": -2.58, "r²SCAN+rVV10": -2.92, "optB88-vdW": -3.1, "BEEF-vdW": -1.73}, "energy_per_area_in_rev-vdW-DF2_eV_per_nm²": -10.2, "change_of_work_function_eV": {"rev-vdW-DF2": -1.54, "r²SCAN+rVV10": -1.59, "optB88-vdW": -1.58, "BEEF-vdW": -1.43}, "work_function_of_the_clean_slab_eV": {"rev-vdW-DF2": 4.82, "r²SCAN+rVV10": 4.66, "optB88-vdW": 4.82, "BEEF-vdW": 4.73}, "tilt_of_each_tail_degrees": [47], "thickness_Å": 17.6, "gauche_bonds_within_the_cell's_tails": 0, "each_molecule's_bonds_to_the_face_Å": ["C–Cu 1.99, C–Cu 2.02, C–Cu 2.16, C–Cu 2.17, C–Cu 2.18, C–Cu 2.23"], "packings_relaxed_with_the_potential": 67, "DFT's_other_packings_above_it_eV_per_molecule": [0.02, 0.02]}], "between_the_densities": {"molecules_per_nm²_with_the_lowest_energy_per_molecule": {"rev-vdW-DF2": 3.94, "r²SCAN+rVV10": 3.94, "optB88-vdW": 3.94, "BEEF-vdW": 3.94}, "one_density_is_within_0.05_eV_of_the_lowest_in_every_method": true, "energy_of_each_added_molecule_eV": {"from 3.94 to 4.51 per nm²": {"rev-vdW-DF2": -1.8, "r²SCAN+rVV10": -2.2, "optB88-vdW": -2.5, "BEEF-vdW": -1.1}, "from 4.51 to 5.26 per nm²": {"rev-vdW-DF2": -2.5, "r²SCAN+rVV10": -2.7, "optB88-vdW": -3.0, "BEEF-vdW": -0.8}}, "note": "An added molecule's energy is a small difference between two layers, which magnifies their errors several times."}, "structure_of_one_layer": {"molecules_per_nm²": 4.51, "cell_Å": [[-7.552, 2.518, 0.0], [-2.518, -5.035, 0.0], [0.0, 0.0, 48.0]], "atoms_Å": ["Cu -6.29 -1.26 1.00 held", "Cu -5.04 0.00 2.78 held", "Cu -3.76 1.28 4.66", "Cu -5.02 -2.47 6.49", "Cu -6.29 1.26 1.00 held", "Cu -7.55 -2.52 2.78 held", "Cu -6.30 -1.27 4.60", "Cu -5.06 -0.00 6.47", "Cu -3.78 -1.26 1.00 held", "Cu -2.52 0.00 2.78 held", "Cu -3.78 -3.77 4.66", "Cu -2.53 -2.57 6.65", "Cu -3.78 1.26 1.00 held", "Cu -5.04 -2.52 2.78 held", "Cu -3.75 -1.27 4.59", "Cu -2.50 0.07 6.49", "Cu -1.26 -1.26 1.00 held", "Cu 0.00 0.00 2.78 held", "Cu -8.83 -1.24 4.58", "Cu -7.54 -0.00 6.47", "Cu -3.78 -3.78 1.00 held", "Cu -2.52 -2.52 2.78 held", "Cu -1.26 -1.26 4.67", "Cu 0.00 -0.01 6.47", "Cu -8.81 -1.26 1.00 held", "Cu -7.55 0.00 2.78 held", "Cu -6.30 1.22 4.66", "Cu -7.53 -2.58 6.43", "C -1.33 -3.79 7.63", "C -0.29 -4.15 8.29", "C 0.60 -4.46 9.41", "C 0.92 -3.25 10.31", "C 1.96 -3.61 11.36", "C 2.24 -2.47 12.34", "C 3.31 -2.81 13.38", "C 3.58 -1.68 14.37", "C 4.67 -2.02 15.38", "C 4.97 -0.89 16.37", "C 6.07 -1.24 17.36", "C 6.39 -0.12 18.35", "C 7.50 -0.48 19.34", "C 7.81 0.64 20.33", "C 8.92 0.28 21.32", "C 9.23 1.40 22.32", "C 10.34 1.04 23.30", "C 10.62 2.15 24.32", "C 11.75 1.82 25.30", "C 12.01 2.94 26.31", "H 1.54 -4.88 9.03", "H 0.13 -5.27 10.02", "H 1.29 -2.43 9.67", "H -0.01 -2.89 10.79", "H 2.90 -3.90 10.85", "H 1.63 -4.50 11.93", "H 1.30 -2.19 12.86", "H 2.55 -1.56 11.78", "H 4.25 -3.07 12.86", "H 3.00 -3.72 13.93", "H 3.87 -0.76 13.81", "H 2.64 -1.42 14.90", "H 5.60 -2.29 14.85", "H 4.37 -2.93 15.94", "H 4.04 -0.62 16.92", "H 5.26 0.02 15.81", "H 5.78 -2.15 17.92", "H 6.99 -1.51 16.81", "H 5.47 0.15 18.91", "H 6.67 0.79 17.79", "H 8.41 -0.74 18.78", "H 7.21 -1.39 19.90", "H 6.89 0.91 20.89", "H 8.10 1.56 19.77", "H 8.64 -0.63 21.87", "H 9.84 0.03 20.76", "H 9.51 2.32 21.77", "H 8.31 1.65 22.87", "H 10.07 0.11 23.84", "H 11.27 0.81 22.75", "H 10.87 3.09 23.78", "H 9.69 2.37 24.89", "H 12.67 1.60 24.73", "H 11.50 0.89 25.84", "H 12.28 3.88 25.79", "H 11.12 3.14 26.92", "H 12.84 2.68 26.99", "C -3.94 -1.15 7.64", "C -2.83 -1.05 8.28", "C -1.89 -1.05 9.41", "C -1.78 0.25 10.23", "C -0.66 0.09 11.26", "C -0.49 1.23 12.26", "C 0.67 0.96 13.23", "C 0.93 2.08 14.25", "C 2.06 1.75 15.23", "C 2.36 2.86 16.23", "C 3.47 2.51 17.22", "C 3.78 3.63 18.22", "C 4.89 3.27 19.21", "C 5.20 4.39 20.21", "C 6.31 4.03 21.20", "C 6.62 5.15 22.20", "C 7.73 4.79 23.19", "C 8.02 5.89 24.20", "C 9.13 5.53 25.19", "C 9.42 6.65 26.20", "H -0.88 -1.29 9.02", "H -2.16 -1.88 10.08", "H -1.55 1.09 9.54", "H -2.74 0.48 10.72", "H 0.29 -0.06 10.72", "H -0.83 -0.85 11.83", "H -1.43 1.38 12.83", "H -0.30 2.18 11.73", "H 1.59 0.78 12.65", "H 0.47 0.02 13.78", "H 1.17 3.02 13.71", "H -0.00 2.29 14.82", "H 2.98 1.51 14.66", "H 1.80 0.82 15.78", "H 1.43 3.11 16.79", "H 2.63 3.79 15.68", "H 3.18 1.59 17.78", "H 4.39 2.25 16.66", "H 2.86 3.89 18.78", "H 4.06 4.54 17.67", "H 5.81 3.00 18.66", "H 4.60 2.36 19.77", "H 4.28 4.65 20.76", "H 5.49 5.30 19.65", "H 6.02 3.11 21.75", "H 7.23 3.76 20.64", "H 6.91 6.06 21.64", "H 5.70 5.41 22.75", "H 7.44 3.86 23.73", "H 8.65 4.53 22.64", "H 8.30 6.82 23.66", "H 7.10 6.14 24.76", "H 10.05 5.28 24.64", "H 8.84 4.61 25.74", "H 9.72 7.58 25.69", "H 8.53 6.88 26.80", "H 10.23 6.37 26.89"]}, "run_times": ["rev-vdW-DF2 relaxation of a molecule in VASP, with the learned potential PET-MAD-S choosing the steps (58 atoms): 592 s on 32 vCPUs (AMD EPYC).", "single points of a molecule in VASP, in rev-vdW-DF2, optB88-vdW, BEEF-vdW (58 atoms): 453 s on 32 vCPUs (Intel Xeon).", "single points of a molecule in VASP, in r²SCAN+rVV10 (58 atoms): 410 s on 32 vCPUs (AMD EPYC).", "rev-vdW-DF2 relaxation of a molecule in VASP, with the learned potential PET-MAD-S choosing the steps (2 atoms): 160 s on 8 vCPUs (AMD EPYC).", "single points of a molecule in VASP, in rev-vdW-DF2, optB88-vdW, BEEF-vdW (2 atoms): 206 s on 8 vCPUs (AMD EPYC).", "single points of a molecule in VASP, in r²SCAN+rVV10 (2 atoms): 183 s on 8 vCPUs (AMD EPYC).", "search over packings with the learned potential PET-MAD-S and D3, 2 runs (138 to 142 atoms): 839 to 908 s each on 32 vCPUs (AMD EPYC, Intel Xeon).", "rev-vdW-DF2 relaxation in VASP, with the learned potential PET-MAD-S choosing the steps, 9 runs (73 to 142 atoms): 2,285 to 9,481 s each on 32 vCPUs (AMD EPYC, Intel Xeon).", "rev-vdW-DF2 relaxation in VASP, with the learned potential PET-MAD-S choosing the steps, 8 runs (16 to 28 atoms): 620 to 1,983 s each on 16 vCPUs (AMD EPYC).", "single points in VASP, in rev-vdW-DF2, optB88-vdW, BEEF-vdW, 5 runs (73 to 142 atoms): 1,795 to 4,898 s each on 32 vCPUs (AMD EPYC, Intel Xeon).", "single points in VASP, in rev-vdW-DF2, optB88-vdW, BEEF-vdW, 5 runs (16 to 28 atoms): 1,541 to 3,002 s each on 16 vCPUs (AMD EPYC, Intel Xeon).", "single points in VASP, in r²SCAN+rVV10, 6 runs (16 to 142 atoms): 1,419 to 5,701 s each on 32 vCPUs (AMD EPYC, Intel Xeon).", "single points in VASP, in rev-vdW-DF2, with spin, 3 runs (73 to 142 atoms): 792 to 1,832 s each on 32 vCPUs (AMD EPYC).", "search over packings with the learned potential PET-MAD-S and D3 (73 atoms): 459 s on 16 vCPUs (AMD EPYC)."]}